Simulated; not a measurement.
{"material": "P4₁2₁2 SiO₂(001) on Pnma YAlO₃(100)", "family": "junctions of semiconductors and insulators", "design": {"substrate": "YAlO3", "film": "SiO2 P4_12_12", "fit": 1}, "method": "One abrupt interface between two stoichiometric slabs in vacuum, at 0 K, with the film strained to the substrate. Indices are on the axes of each space group's standard setting. Each crystal was relaxed beforehand in r²SCAN+rVV10 in VASP. The learned potential PET-MAD ranked its faces and endings, and with D3 chose the arrangement, and but for magnetic metals and some other magnets set the film's thinning and inner displacements and each slab's far face, which DFT holds as they are. r²SCAN+rVV10 in our DFT code (PAW, 480 eV, dipole correction) relaxed up to 6 Å on each side of the interface, and the same atoms of each slab alone, for up to three pairs of endings. The values are those of the pair with the highest work of separation less the cost of its two cuts, which is the potential's less what the bare slabs gain in DFT. Band edges are those of the unstrained bulk crystals in HSE06, plus any spin–orbit shift from r²SCAN in VASP, lined up by the atoms' potentials in each slab's middle, and followed to the interface along any field there.", "check_against_measurements": {"summary": "The valence offsets were compared with published measurements on 103 pairs, whatever face was measured, and the conduction offsets on 40, many of them derived from measured gaps. They were 0.91 and 0.93 eV off (root mean square). Half of the valence offsets were within 0.38 eV, but 19 missed by over 1 eV, and the worst by 3.9 eV. Sorted afterwards, those with a face that is said to be made neutral by a partly filled plane, or with a warning of a field, did no better than predicting no change, and those with a gap of over 6 eV were about 1.2 eV off. The work and the dipole are unchecked. About a fifth of the library was added after this comparison: most of its magnets, ordered alloys and semimetals, every crystal of over 24 atoms, and those with Pr, Nd or a noble gas.", "properties": {"valence offset": {"bar": "missed, with a mean error in a change of 0.92 eV, against a bar of 0.35 and 1.76 for predicting no change", "least_change_taken_as_resolved": "0.95 eV"}, "conduction offset": {"bar": "missed, with a mean error in a change of 0.70 eV, against a bar of 0.35 and 1.42 for predicting no change", "least_change_taken_as_resolved": "0.95 eV"}}}, "warnings": ["Nothing tests how far the two crystals would react in time, or whether this interface could be grown. Other faces, endings or oxygen contents can give very different values."], "caution": "Some of these results are doubtful; see the notes after them.", "substrate": {"formula": "YAlO3", "space_group": "Pnma", "lattice_lengths_A": [5.308, 7.359, 5.168], "face": "(100)", "cells_in_the_ending": 1, "outer_planes_before_relaxing": "O₂, YAl₂O at 1.0 Å, YO at 1.3 Å, O₂ at 2.2 Å", "on_the_relaxed_bare_face": "each element's outermost atom lies at a depth of 0.0 Å for O, 0.6 Å for Y and 1.0 Å for Al", "hse06_gap_eV": 7.36, "r2scan_rvv10_gap_without_spin_orbit_coupling_eV": 6.24, "spin_orbit_coupling_included": true, "bare_ionisation_energy_eV": 7.94, "bare_electron_affinity_eV": 0.59}, "film": {"formula": "SiO2", "space_group": "P4_12_12", "lattice_lengths_A": [4.954, 4.954, 6.855], "face": "(001)", "cells_in_the_ending": 1, "outer_planes_before_relaxing": "O, Si at 0.4 Å, O at 0.9 Å, O at 1.7 Å", "on_the_relaxed_bare_face": "each element's outermost atom lies at a depth of 0.0 Å for O and 1.1 Å for Si", "note": "The lattice lengths are the unstrained crystal's, and the bare levels the strained film's.", "hse06_gap_eV": 7.56, "r2scan_rvv10_gap_without_spin_orbit_coupling_eV": 6.27, "spin_orbit_coupling_included": false, "bare_ionisation_energy_eV": 9.56, "bare_electron_affinity_eV": 2.0}, "fit": "3 cells of SiO₂(001) on 2 of YAlO₃(100), with [100] along [001], in 76.1 Å² and 239 atoms; the film is strained by +4.3% and −1.0% in the plane and −1.1% along its normal", "values": {"valence_offset_eV": -1.11, "conduction_offset_eV": -0.91, "work_of_separation_J_per_m2": 1.84, "shortest_distance_across_A": 1.61, "interface_dipole_eV": 0.51, "alignment": "staggered (type II), with the lower conduction edge in SiO₂ and the higher valence edge in YAlO₃"}, "standard_errors": {}, "definitions": {"valence_offset_eV": "The film's valence edge less the substrate's.", "conduction_offset_eV": "The film's conduction edge less the substrate's.", "work_of_separation_J_per_m2": "The energy to part the interface into two relaxed slabs, with the film still strained.", "shortest_distance_across_A": "The shortest distance between an atom of the substrate and one of the film.", "interface_dipole_eV": "How far joining raises the film's levels against the substrate's, from where a common vacuum level puts them."}, "search": ["the learned potential PET-MAD, with D3's dispersion, relaxed 32 placings of 2 pairs of endings, and has a work of separation of 2.57 J/m² for this one", "YAlO₃ ends, before relaxing and in one cell of its face, in O₂, YAl₂O at 1.0 Å, YO at 1.3 Å, O₂ at 2.2 Å", "SiO₂ ends, before relaxing and in one cell of its face, in O, Si at 0.4 Å, O at 0.9 Å, O at 1.7 Å", "SiO₂ is chiral, and the search may have laid it in either hand"], "other_endings": ["in the same DFT with SiO₂ ending in O, Si at 1.3 Å, O at 1.7 Å, O at 2.5 Å, which ranks 0.24 J/m² behind: valence offset −0.78 eV, conduction offset −0.58 eV, dipole +2.42 eV and work of separation 2.21 J/m², with a bare ionisation energy of 11.14 eV for SiO₂ and Si–O nearest across (its joined cell's furthest atom, of O, moved 2.71 Å; less sure, for states deep in a bare slab's gap, a rearranged joined cell and a rearranged bare slab)"], "bonding": "shortest distance across 1.61 Å (Si–O, the film's atom first); contacts within 1.17 times their covalent radii and 0.7 Å of both atoms' shortest: Si–O 2.6 per nm² at 1.61–1.67 Å, O–Al 2.6 per nm² at 1.83–1.88 Å, O–Y 2.6 per nm² at 2.30–2.35 Å", "structure": {"cell_A": [[5.168, 0.0, 0.0], [0.0, 14.717, 0.0], [0.0, 0.0, 50.4]], "symbols": "O O Y O Al Al O Y O O O O Y O Al Al O Y O O O O Y O Al Al O Y O O O O Y O Al Al O Y O O O O Y O Al Al O Y O O O O Y O Al Al O Y O O O O Y O Al Al O Y O O O O Y O Al Al O Y O O O O Y O Al Al O Y O O O O Y O Al Al O Y O O O O Y O Al Al O Y O O O O Y O Al Al O Y O O O O Y O Al Al O Y O O O O Y O Al Al O Y O O O Si O O Si O O Si O O Si O O Si O O Si O O Si O O Si O O Si O O Si O O Si O O Si O O Si O O Si O O Si O O Si O O Si O O Si O O Si O O Si O O Si O O Si O O Si O O Si O O Si O O Si O O Si O O Si O O Si O O Si O O Si O O Si O O Si O", "substrate_atoms": 140, "positions_from_the_learned_potential_A": [[3.52, 3.56, 6.71], [3.52, 0.12, 6.71], [2.73, 5.52, 7.36], [0.43, 1.84, 7.43], [5.05, 0.09, 7.71], [5.05, 3.59, 7.71], [4.95, 5.52, 7.63], [2.62, 1.84, 7.79], [1.5, 3.98, 8.67], [1.5, 7.06, 8.67], [4.13, 3.37, 9.26], [4.13, 0.31, 9.27], [0.12, 5.52, 9.98], [2.15, 1.84, 10.16], [2.58, 0.02, 10.27], [2.58, 3.66, 10.27], [3.01, 5.52, 10.35], [5.12, 1.84, 10.59], [1.08, 4.01, 11.39], [1.08, 7.03, 11.39], [3.65, 3.36, 11.85], [3.65, 0.32, 11.85], [2.52, 5.52, 12.67], [0.43, 1.84, 12.84], [0.0, 0.0, 12.95], [0.0, 3.68, 12.95], [4.74, 5.52, 13.06], [2.64, 1.84, 13.22], [1.52, 4.0, 14.04], [1.52, 7.04, 14.04], [4.1, 3.36, 14.5], [4.1, 0.32, 14.5], [0.06, 5.52, 15.32], [2.15, 1.84, 15.49], [2.58, 0.0, 15.6], [2.58, 3.68, 15.6], [3.01, 5.52, 15.71], [5.11, 1.84, 15.88], [1.07, 4.0, 16.7], [1.07, 7.04, 16.7], [3.65, 3.36, 17.16], [3.65, 0.32, 17.16], [2.52, 5.52, 17.98], [0.43, 1.84, 18.14], [0.0, 0.0, 18.26], [0.0, 3.68, 18.26], [4.74, 5.52, 18.37], [2.64, 1.84, 18.53], [1.53, 3.99, 19.31], [1.51, 7.05, 19.35], [4.09, 3.35, 19.79], [4.11, 0.3, 19.83], [0.05, 5.51, 20.64], [2.14, 1.8, 20.76], [2.61, 14.71, 20.96], [2.57, 3.65, 20.88], [3.0, 5.54, 20.98], [5.07, 1.87, 21.2], [1.03, 3.97, 21.88], [1.07, 7.03, 22.02], [3.6, 3.38, 22.44], [3.68, 0.36, 22.57], [2.58, 5.38, 23.22], [0.41, 1.89, 23.38], [0.16, 0.11, 23.57], [0.07, 3.75, 23.55], [4.78, 5.55, 23.48], [2.55, 1.99, 24.09], [1.61, 3.99, 24.45], [4.1, 7.56, 25.0], [3.52, 10.92, 6.71], [3.52, 7.48, 6.71], [2.73, 12.88, 7.36], [0.43, 9.2, 7.43], [5.05, 7.45, 7.71], [5.05, 10.95, 7.71], [4.95, 12.88, 7.63], [2.62, 9.2, 7.79], [1.5, 11.33, 8.67], [1.5, 14.42, 8.67], [4.13, 10.73, 9.26], [4.13, 7.66, 9.27], [0.12, 12.88, 9.98], [2.15, 9.2, 10.16], [2.58, 7.38, 10.27], [2.58, 11.02, 10.27], [3.01, 12.88, 10.35], [5.12, 9.2, 10.59], [1.08, 11.36, 11.39], [1.08, 14.39, 11.39], [3.65, 10.72, 11.85], [3.65, 7.68, 11.85], [2.52, 12.88, 12.67], [0.43, 9.2, 12.84], [0.0, 7.36, 12.95], [0.0, 11.04, 12.95], [4.74, 12.88, 13.06], [2.64, 9.2, 13.22], [1.52, 11.36, 14.04], [1.52, 14.4, 14.04], [4.1, 10.72, 14.5], [4.1, 7.68, 14.5], [0.06, 12.88, 15.32], [2.15, 9.2, 15.49], [2.58, 7.36, 15.6], [2.58, 11.04, 15.6], [3.01, 12.88, 15.71], [5.11, 9.2, 15.88], [1.07, 11.36, 16.7], [1.07, 14.4, 16.7], [3.65, 10.72, 17.16], [3.65, 7.68, 17.16], [2.52, 12.88, 17.98], [0.43, 9.2, 18.14], [0.0, 7.36, 18.26], [0.0, 11.04, 18.26], [4.74, 12.88, 18.37], [2.64, 9.2, 18.53], [1.54, 11.38, 19.35], [1.53, 14.36, 19.36], [4.11, 10.74, 19.83], [4.1, 7.71, 19.81], [0.08, 12.86, 20.6], [2.15, 9.24, 20.76], [2.57, 7.4, 20.93], [2.6, 11.05, 20.97], [3.06, 12.87, 21.14], [5.12, 9.22, 21.17], [1.03, 11.35, 22.0], [1.03, 14.3, 22.02], [3.79, 10.67, 22.58], [3.58, 7.81, 22.47], [2.51, 13.04, 23.44], [0.61, 9.03, 23.55], [5.02, 7.32, 23.41], [0.24, 10.82, 23.61], [4.52, 13.36, 24.46], [2.83, 9.46, 24.2], [1.71, 11.29, 24.47], [1.66, 14.69, 24.55], [3.68, 0.34, 43.69], [2.45, 0.73, 42.91], [1.83, 12.01, 42.75], [1.6, 14.51, 41.93], [1.49, 12.96, 41.47], [5.16, 12.72, 40.94], [2.57, 12.65, 40.31], [4.08, 12.4, 39.79], [4.22, 1.04, 39.36], [4.34, 13.31, 38.48], [4.51, 0.13, 38.05], [0.87, 0.37, 37.56], [3.45, 0.47, 36.88], [1.93, 0.71, 36.39], [1.76, 12.07, 35.96], [1.63, 14.52, 35.09], [1.46, 12.97, 34.66], [5.1, 12.74, 34.17], [2.52, 12.63, 33.48], [4.04, 12.4, 33.0], [4.22, 1.04, 32.57], [4.34, 13.31, 31.7], [4.51, 0.13, 31.27], [0.85, 0.3, 30.7], [3.44, 0.5, 30.11], [1.93, 0.67, 29.57], [1.93, 12.02, 28.95], [1.78, 14.5, 28.22], [1.87, 12.99, 27.65], [0.54, 12.65, 26.82], [3.15, 12.77, 26.68], [4.47, 12.41, 25.84], [4.18, 3.32, 24.97], [3.68, 10.15, 43.69], [2.45, 10.54, 42.91], [1.83, 7.11, 42.75], [1.6, 9.6, 41.93], [1.49, 8.05, 41.47], [5.16, 7.81, 40.94], [2.57, 7.74, 40.31], [4.08, 7.49, 39.79], [4.22, 10.85, 39.36], [4.34, 8.4, 38.48], [4.51, 9.95, 38.05], [0.87, 10.18, 37.56], [3.45, 10.29, 36.88], [1.93, 10.52, 36.39], [1.76, 7.16, 35.96], [1.63, 9.61, 35.09], [1.46, 8.07, 34.66], [5.1, 7.83, 34.17], [2.52, 7.73, 33.48], [4.04, 7.49, 33.0], [4.22, 10.85, 32.57], [4.34, 8.4, 31.7], [4.51, 9.95, 31.27], [0.82, 10.28, 30.69], [3.41, 10.21, 30.1], [1.93, 10.52, 29.53], [1.73, 7.21, 29.33], [1.54, 9.56, 28.26], [1.35, 7.99, 27.98], [5.02, 7.63, 27.49], [2.4, 7.59, 26.79], [3.9, 7.0, 26.51], [4.36, 10.92, 25.16], [3.68, 5.24, 43.69], [2.45, 5.64, 42.91], [1.83, 2.2, 42.75], [1.6, 4.69, 41.93], [1.49, 3.15, 41.47], [5.16, 2.91, 40.94], [2.57, 2.84, 40.31], [4.08, 2.59, 39.79], [4.22, 5.94, 39.36], [4.34, 3.5, 38.48], [4.51, 5.04, 38.05], [0.87, 5.27, 37.56], [3.45, 5.38, 36.88], [1.93, 5.61, 36.39], [1.76, 2.25, 35.96], [1.63, 4.71, 35.09], [1.46, 3.16, 34.66], [5.1, 2.93, 34.17], [2.52, 2.82, 33.48], [4.04, 2.59, 33.0], [4.22, 5.95, 32.57], [4.34, 3.5, 31.7], [4.51, 5.04, 31.27], [0.9, 5.26, 30.87], [3.49, 5.41, 30.09], [1.93, 5.66, 29.72], [1.66, 2.23, 29.19], [1.61, 4.78, 28.41], [1.44, 3.24, 27.97], [5.1, 3.11, 27.42], [2.58, 2.97, 26.86], [3.97, 3.76, 26.48], [3.89, 5.38, 26.61]], "relaxed_positions_A": [[3.52, 3.56, 6.71], [3.52, 0.12, 6.71], [2.73, 5.52, 7.36], [0.43, 1.84, 7.43], [5.05, 0.09, 7.71], [5.05, 3.59, 7.71], [4.95, 5.52, 7.63], [2.62, 1.84, 7.79], [1.5, 3.98, 8.67], [1.5, 7.06, 8.67], [4.13, 3.37, 9.26], [4.13, 0.31, 9.27], [0.12, 5.52, 9.98], [2.15, 1.84, 10.16], [2.58, 0.02, 10.27], [2.58, 3.66, 10.27], [3.01, 5.52, 10.35], [5.12, 1.84, 10.59], [1.08, 4.01, 11.39], [1.08, 7.03, 11.39], [3.65, 3.36, 11.85], [3.65, 0.32, 11.85], [2.52, 5.52, 12.67], [0.43, 1.84, 12.84], [0.0, 0.0, 12.95], [0.0, 3.68, 12.95], [4.74, 5.52, 13.06], [2.64, 1.84, 13.22], [1.52, 4.0, 14.04], [1.52, 7.04, 14.04], [4.1, 3.36, 14.5], [4.1, 0.32, 14.5], [0.06, 5.52, 15.32], [2.15, 1.84, 15.49], [2.58, 0.0, 15.6], [2.58, 3.68, 15.6], [3.01, 5.52, 15.71], [5.11, 1.84, 15.88], [1.07, 4.0, 16.7], [1.07, 7.04, 16.7], [3.65, 3.36, 17.16], [3.65, 0.32, 17.16], [2.52, 5.52, 17.98], [0.43, 1.84, 18.14], [0.0, 0.0, 18.26], [0.0, 3.68, 18.26], [4.74, 5.52, 18.37], [2.64, 1.84, 18.53], [1.53, 3.99, 19.32], [1.51, 7.05, 19.36], [4.09, 3.35, 19.79], [4.11, 0.3, 19.83], [0.05, 5.51, 20.63], [2.15, 1.8, 20.79], [2.61, 14.71, 20.96], [2.57, 3.66, 20.88], [3.01, 5.54, 20.99], [5.08, 1.87, 21.2], [1.04, 3.97, 21.9], [1.07, 7.02, 22.04], [3.61, 3.39, 22.45], [3.69, 0.34, 22.57], [2.56, 5.37, 23.23], [0.4, 1.88, 23.39], [0.16, 0.1, 23.57], [0.06, 3.74, 23.56], [4.78, 5.55, 23.52], [2.55, 1.97, 24.05], [1.61, 3.97, 24.46], [4.06, 7.56, 25.02], [3.52, 10.92, 6.71], [3.52, 7.48, 6.71], [2.73, 12.88, 7.36], [0.43, 9.2, 7.43], [5.05, 7.45, 7.71], [5.05, 10.95, 7.71], [4.95, 12.88, 7.63], [2.62, 9.2, 7.79], [1.5, 11.33, 8.67], [1.5, 14.42, 8.67], [4.13, 10.73, 9.26], [4.13, 7.66, 9.27], [0.12, 12.88, 9.98], [2.15, 9.2, 10.16], [2.58, 7.38, 10.27], [2.58, 11.02, 10.27], [3.01, 12.88, 10.35], [5.12, 9.2, 10.59], [1.08, 11.36, 11.39], [1.08, 14.39, 11.39], [3.65, 10.72, 11.85], [3.65, 7.68, 11.85], [2.52, 12.88, 12.67], [0.43, 9.2, 12.84], [0.0, 7.36, 12.95], [0.0, 11.04, 12.95], [4.74, 12.88, 13.06], [2.64, 9.2, 13.22], [1.52, 11.36, 14.04], [1.52, 14.4, 14.04], [4.1, 10.72, 14.5], [4.1, 7.68, 14.5], [0.06, 12.88, 15.32], [2.15, 9.2, 15.49], [2.58, 7.36, 15.6], [2.58, 11.04, 15.6], [3.01, 12.88, 15.71], [5.11, 9.2, 15.88], [1.07, 11.36, 16.7], [1.07, 14.4, 16.7], [3.65, 10.72, 17.16], [3.65, 7.68, 17.16], [2.52, 12.88, 17.98], [0.43, 9.2, 18.14], [0.0, 7.36, 18.26], [0.0, 11.04, 18.26], [4.74, 12.88, 18.37], [2.64, 9.2, 18.53], [1.53, 11.38, 19.36], [1.53, 14.37, 19.37], [4.11, 10.73, 19.84], [4.1, 7.71, 19.82], [0.08, 12.86, 20.59], [2.15, 9.24, 20.78], [2.57, 7.4, 20.93], [2.6, 11.05, 20.96], [3.06, 12.87, 21.13], [5.12, 9.21, 21.18], [1.05, 11.34, 22.01], [1.04, 14.3, 22.03], [3.8, 10.69, 22.59], [3.58, 7.82, 22.48], [2.52, 13.03, 23.42], [0.6, 9.02, 23.58], [5.01, 7.31, 23.42], [0.24, 10.82, 23.63], [4.52, 13.37, 24.48], [2.82, 9.46, 24.17], [1.7, 11.3, 24.49], [1.67, 14.69, 24.55], [3.66, 0.34, 43.71], [2.43, 0.74, 42.92], [1.81, 12.02, 42.76], [1.58, 14.51, 41.94], [1.47, 12.96, 41.49], [5.14, 12.72, 40.96], [2.56, 12.65, 40.33], [4.06, 12.4, 39.8], [4.2, 1.04, 39.37], [4.32, 13.31, 38.49], [4.5, 0.14, 38.06], [0.85, 0.37, 37.58], [3.44, 0.48, 36.89], [1.91, 0.71, 36.4], [1.74, 12.07, 35.98], [1.61, 14.52, 35.1], [1.44, 12.98, 34.67], [5.08, 12.74, 34.19], [2.5, 12.64, 33.5], [4.02, 12.4, 33.02], [4.2, 1.05, 32.59], [4.32, 13.31, 31.71], [4.5, 0.14, 31.28], [0.83, 0.3, 30.72], [3.42, 0.51, 30.14], [1.91, 0.68, 29.58], [1.92, 12.03, 28.98], [1.76, 14.51, 28.24], [1.86, 12.99, 27.66], [0.53, 12.64, 26.84], [3.15, 12.79, 26.71], [4.47, 12.42, 25.85], [4.18, 3.3, 24.99], [3.66, 10.15, 43.71], [2.43, 10.55, 42.92], [1.81, 7.11, 42.76], [1.58, 9.6, 41.94], [1.47, 8.06, 41.49], [5.14, 7.82, 40.96], [2.56, 7.75, 40.33], [4.06, 7.5, 39.8], [4.2, 10.85, 39.37], [4.32, 8.4, 38.49], [4.5, 9.95, 38.06], [0.85, 10.18, 37.58], [3.44, 10.29, 36.89], [1.91, 10.52, 36.4], [1.74, 7.16, 35.98], [1.61, 9.62, 35.1], [1.44, 8.07, 34.67], [5.08, 7.84, 34.19], [2.5, 7.73, 33.5], [4.02, 7.5, 33.02], [4.2, 10.86, 32.59], [4.32, 8.4, 31.71], [4.5, 9.95, 31.28], [0.8, 10.29, 30.71], [3.39, 10.22, 30.12], [1.91, 10.53, 29.55], [1.68, 7.22, 29.39], [1.53, 9.56, 28.29], [1.33, 7.99, 28.01], [5.0, 7.64, 27.51], [2.39, 7.55, 26.86], [3.9, 6.99, 26.52], [4.35, 10.93, 25.18], [3.66, 5.24, 43.71], [2.43, 5.64, 42.92], [1.81, 2.21, 42.76], [1.58, 4.7, 41.94], [1.47, 3.15, 41.49], [5.14, 2.91, 40.96], [2.56, 2.84, 40.33], [4.06, 2.59, 39.8], [4.2, 5.95, 39.37], [4.32, 3.5, 38.49], [4.5, 5.04, 38.06], [0.85, 5.28, 37.58], [3.44, 5.38, 36.89], [1.91, 5.62, 36.4], [1.74, 2.26, 35.98], [1.61, 4.71, 35.1], [1.44, 3.16, 34.67], [5.08, 2.93, 34.19], [2.5, 2.82, 33.5], [4.02, 2.59, 33.02], [4.2, 5.95, 32.59], [4.32, 3.5, 31.71], [4.5, 5.04, 31.28], [0.89, 5.25, 30.91], [3.47, 5.43, 30.11], [1.91, 5.67, 29.74], [1.65, 2.25, 29.22], [1.58, 4.8, 28.44], [1.43, 3.26, 27.99], [5.11, 3.1, 27.43], [2.6, 2.99, 26.91], [3.97, 3.76, 26.49], [3.92, 5.38, 26.65]], "largest_force_eV_per_A": 0.057}, "notes_on_the_results": {"warnings": ["The joined cell has rearranged, moving an atom of O in YAlO₃ by 2.7 Å and an atom of O in SiO₂ by 2.4 Å, and another search could end elsewhere.", "The crystals have begun to react or mix, and the values include that. These atoms have lost at least half of their shortest bonds to their own crystal, and are bonded to the other: 1 O of YAlO₃ (from Al to Si).", "Alone, the slab of SiO₂ has rearranged, moving an atom of O by 2.7 Å. Its bare levels are that slab's, and the work is measured against it."]}, "run_times": ["structure search with the learned potential PET-MAD and D3 (239 atoms): 778 s on 16 vCPUs (Intel Xeon).", "r²SCAN+rVV10 potentials and edges of a bulk crystal in our DFT code, 2 runs (12 to 20 atoms): 4 to 11 s each on 16 vCPUs (AMD EPYC).", "HSE06 band edges of a bulk crystal in our DFT code, 2 runs (12 to 20 atoms): 8 s each on 16 vCPUs (AMD EPYC).", "r²SCAN+rVV10 relaxation of a slab in our DFT code, 5 runs (99 to 239 atoms): 81 to 934 s each on 16 vCPUs (AMD EPYC).", "r²SCAN+rVV10 single point of a slab in our DFT code, 5 runs (99 to 239 atoms): 34 to 219 s each on 16 vCPUs (AMD EPYC, Intel Xeon)."]}